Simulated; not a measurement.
{"series": "Thermal ALD from Ti(N(CH3)2)3Cp and SiCl4 and then H2", "what_changes": "the film or its face", "about": "These values are gathered from the members' own records, and the series may have further members that aren't given here. A pair of members is compared in the methods that have both. The methods disagree on it if two put it in opposite orders, each by more than any stated margin, and it's otherwise too close to tell if one is within that margin. Signs are counted likewise. A percentage is null where the mean size is within the margin. Agreement between methods doesn't show that they're right.", "quantities": [{"quantity": "the lowest temperature at which one dose of the precursor by itself leaves a C atom a nm² in broken ligands, in K", "methods_and_checks": ["Our own mean-field simulations of thermal ALD on one face of the film, every 25 °C from 50 to 650 °C, with rate constants from plane-wave DFT: rev-vdW-DF2's structures and vibrations, and each functional's single points. Doses are 10 Pa of the precursor for 2 s and 100 Pa of each co-reactant for 10 s. optB88-vdW is close kin to rev-vdW-DF2, and RPBE has no dispersion, which can give a molecule a false barrier to landing. The model has only the film's own surface and buries free carbon only where a quantity says so, so it can miss the decomposition that ends a real window. It assumes that by-products never return, so that an uphill cycle can run, that a dose of Si or B limits itself, and that just one layer of a compound film can react in a cycle, and mixes freely. It also assumes that H and a co-reactant's own species don't crowd the precursor's, though in DFT's layers they do. Many windows rest on that, so a note gives rev-vdW-DF2's value with shared crowding where it differs. Each cycle has its own list of steps, whose choice can change a carbon-bearing precursor's growth hundreds of times, and decide whether there is any. A full layer can jam, since a step's products need their whole size in it, which can give a false lack of growth. Growth can be very sensitive to those sizes: making one residue 7% smaller cut one cycle's a hundredfold, and giving fragments that differ only in H their own sizes, in place of one, moved some onsets by over 200 K, in several functionals alike. Growth counts as the film's where it's near its composition, the precursor doesn't go on depositing with its residues, and no one foreign solid stays favoured, with over one atom a nm² of its foreign elements on the face, through all the doses (in unlimited growth, the precursor's) of the last cycle, or of most of the last ones where they swing. One usually is after some dose, so a real film may be impure. Growth doesn't count as self-limited where a longer dose of the precursor, or of a co-reactant with Al or Zn, was found to raise the deposit steeply, to several layers. All four functionals put every checked deposition from a halide, a carbonyl or RuO4 too far uphill, by about half of its enthalpy's mean size, so a lack of growth, or etching, may be false even where they agree. This model missed our pass mark against published processes (70% of each outcome right, and temperatures within 50 K, better than guessing their median and 75% in order). So did an earlier version, whose cases guided its changes. It ran at its own doses, on flat faces, and is fitted to no case, but wasn't built blind to any. Growth counted, self-limited or not, at any temperature that the paper tried, unless one foreign solid stayed favoured. The figures are rev-vdW-DF2's. Its new cases are too few for a pass. Of 6 processes that grew the metal, it grew it in 3, but all of those are just old cases with one more dose. In 6 that grew an oxide or a nitride, it grew no metal, but nothing else either. For 7 precursors, its temperatures of decomposition were a mean 219 K from the published ones (42% of the absolute temperature; +162 K with its sign), or 120 K (23%; +40 K) if their carbon can become graphite, against 85 K for guessing their median. Many of the published ones are only upper bounds, and one is disputed. On the old cases, which are no test of the changes, it grew the metal in 19 of the 24 that did (RPBE in 4, and rev-vdW-DF2 in 2 if every adsorbate crowds every other), and wrongly in 3 of the 11 that didn't. It was off by 78 K (16%; +58 K) in 18 lowest reported temperatures of growth, against 47 K for guessing, and by 267 K (50%; +255 K) in 8 of decomposition, or 126 K (24%; +37 K) with graphite, against 86 K. Temperatures outside 50 to 650 °C count as those ends, and without graphite 9 of the 15 precursors didn't decompose below 650 °C. Most of the processes that grew the metal burn the ligands of Ru, Rh or Ir, and none confirms the model's growth from a chloride, or of a silicide or an aluminide. The model also missed our pass mark on published processes for Co, Cu, Ni, Pt, W and four nitrides, with no silicide or aluminide among them. They were listed beforehand, but the model was then changed after runs on closely related cycles, and a few weren't calculated. In rev-vdW-DF2 it grew the metal in 13 of 15 that did (7 if every adsorbate crowds every other, and 4 in RPBE), though two of those were only a Cu precursor's own decomposition. The count stayed at 13 until more of nitrogen's steps were added, which made it 14, but that came after these results had been seen, so the gain is no test. It grew the metal in just 2 of 12 more that had been set aside as poorer tests. It grew a conducting nitride in 2 of 10 that did, and only from 450 °C. Of 28 that gave an oxide, another nitride or nothing, it wrongly grew the conductor in 11 (4 with that crowding), and nothing in 14. With O₂ or O₃ as the only co-reactant, all 12 processes of Co, Cu, Ni and W really gave oxides, but it gave the metal in 7. It was off by a mean 122 K (23% of the absolute temperature; +89 K with its sign) in 11 lowest reported temperatures of growth, most of all on the nitrides, against 79 K for guessing their median. In 11 temperatures of decomposition, many only bounds and none on Cu or Ni, it was off by 264 K (51%; +264 K), or 135 K (26%; +84 K) with graphite, against 66 K. Those figures count as 650 °C the 2 that didn't grow below that, and the 7 that didn't decompose (1 with graphite)."], "members": [{"member": "C49-TiSi₂(021)", "note": "None up to 923 K in RPBE. Perhaps lower in rev-vdW-DF2, r²SCAN+rVV10 and optB88-vdW. With shared crowding, none. The precursor's carbon has no sink in the model's main runs, so any that stays shuts the face, and limits the growth by assumption. A lack of deposition by the precursor alone, or a window's upper end, is therefore no sign that it's stable. In the other limit, if its carbon can also become graphite with no barrier, which may be too easy, the precursor alone first goes on depositing at 575 °C in rev-vdW-DF2. Only bare C atoms and chains become graphite, so any other fragments can jam the face, and delay that by over 100 K.", "rev-vdW-DF2": 323.0, "r²SCAN+rVV10": 323.0, "optB88-vdW": 323.0}, {"member": "C54-TiSi₂(111)", "note": "None up to 923 K in RPBE. With shared crowding, 423 K. The precursor's carbon has no sink in the model's main runs, so any that stays shuts the face, and limits the growth by assumption. A lack of deposition by the precursor alone, or a window's upper end, is therefore no sign that it's stable. In the other limit, if its carbon can also become graphite with no barrier, which may be too easy, the precursor alone first goes on depositing at 575 °C in rev-vdW-DF2. Only bare C atoms and chains become graphite, so any other fragments can jam the face, and delay that by over 100 K.", "rev-vdW-DF2": 398.0, "r²SCAN+rVV10": 423.0, "optB88-vdW": 423.0}, {"member": "C54-TiSi₂(131)", "note": "None up to 923 K in RPBE. Perhaps lower in rev-vdW-DF2, r²SCAN+rVV10 and optB88-vdW. As the precursor lands, a ligand already lets go of much of its hold on the metal, so its binding includes that, and its first barriers aren't those of the whole molecule. Whether a search finds such a form is partly chance, and can make similar precursors' binding differ by over 2 eV. The precursor's carbon has no sink in the model's main runs, so any that stays shuts the face, and limits the growth by assumption. A lack of deposition by the precursor alone, or a window's upper end, is therefore no sign that it's stable. In the other limit, if its carbon can also become graphite with no barrier, which may be too easy, the precursor alone first goes on depositing at 400 °C in rev-vdW-DF2. Only bare C atoms and chains become graphite, so any other fragments can jam the face, and delay that by over 100 K. Near or below the simulated amounts of N*, DFT's layers rebuild the face or react, so their saturation is unsure, and a real face may go on reacting.", "rev-vdW-DF2": 323.0, "r²SCAN+rVV10": 323.0, "optB88-vdW": 323.0}, {"member": "TiSi(210)", "note": "None up to 923 K in RPBE. Perhaps lower in rev-vdW-DF2, r²SCAN+rVV10 and optB88-vdW. The precursor's carbon has no sink in the model's main runs, so any that stays shuts the face, and limits the growth by assumption. A lack of deposition by the precursor alone, or a window's upper end, is therefore no sign that it's stable. In the other limit, if its carbon can also become graphite with no barrier, which may be too easy, the precursor alone first goes on depositing at 400 °C in rev-vdW-DF2. Only bare C atoms and chains become graphite, so any other fragments can jam the face, and delay that by over 100 K.", "rev-vdW-DF2": 323.0, "r²SCAN+rVV10": 323.0, "optB88-vdW": 323.0}], "agreement": {"margin": 25.0, "all methods": {"on_each_member's_sign": {"agree": 4, "disagree": 0}, "on_each_pair's_order": {"agree": 3, "disagree": 0, "too_close_to_tell": 3}}, "r²SCAN+rVV10 against rev-vdW-DF2": {"on_each_member's_sign": {"agree": 4, "disagree": 0}, "on_each_pair's_order": {"agree": 3, "disagree": 0, "too_close_to_tell": 3}, "mean_difference": 6.25, "mean_absolute_difference_as_percent_of_the_mean_size": 1.8, "mean_absolute_difference_in_changes_between_members_as_percent_of_their_mean_size": 33.3}, "optB88-vdW against rev-vdW-DF2": {"on_each_member's_sign": {"agree": 4, "disagree": 0}, "on_each_pair's_order": {"agree": 3, "disagree": 0, "too_close_to_tell": 3}, "mean_difference": 6.25, "mean_absolute_difference_as_percent_of_the_mean_size": 1.8, "mean_absolute_difference_in_changes_between_members_as_percent_of_their_mean_size": 33.3}}}, {"quantity": "the lowest temperature at which the precursor by itself goes on depositing if its carbon can also become graphite with no barrier, in K", "methods_and_checks": ["Our own mean-field simulations of thermal ALD on one face of the film, every 25 °C from 50 to 650 °C, with rate constants from plane-wave DFT: rev-vdW-DF2's structures and vibrations, and each functional's single points. Doses are 10 Pa of the precursor for 2 s and 100 Pa of each co-reactant for 10 s. optB88-vdW is close kin to rev-vdW-DF2, and RPBE has no dispersion, which can give a molecule a false barrier to landing. The model has only the film's own surface and buries free carbon only where a quantity says so, so it can miss the decomposition that ends a real window. It assumes that by-products never return, so that an uphill cycle can run, that a dose of Si or B limits itself, and that just one layer of a compound film can react in a cycle, and mixes freely. It also assumes that H and a co-reactant's own species don't crowd the precursor's, though in DFT's layers they do. Many windows rest on that, so a note gives rev-vdW-DF2's value with shared crowding where it differs. Each cycle has its own list of steps, whose choice can change a carbon-bearing precursor's growth hundreds of times, and decide whether there is any. A full layer can jam, since a step's products need their whole size in it, which can give a false lack of growth. Growth can be very sensitive to those sizes: making one residue 7% smaller cut one cycle's a hundredfold, and giving fragments that differ only in H their own sizes, in place of one, moved some onsets by over 200 K, in several functionals alike. Growth counts as the film's where it's near its composition, the precursor doesn't go on depositing with its residues, and no one foreign solid stays favoured, with over one atom a nm² of its foreign elements on the face, through all the doses (in unlimited growth, the precursor's) of the last cycle, or of most of the last ones where they swing. One usually is after some dose, so a real film may be impure. Growth doesn't count as self-limited where a longer dose of the precursor, or of a co-reactant with Al or Zn, was found to raise the deposit steeply, to several layers. All four functionals put every checked deposition from a halide, a carbonyl or RuO4 too far uphill, by about half of its enthalpy's mean size, so a lack of growth, or etching, may be false even where they agree. This model missed our pass mark against published processes (70% of each outcome right, and temperatures within 50 K, better than guessing their median and 75% in order). So did an earlier version, whose cases guided its changes. It ran at its own doses, on flat faces, and is fitted to no case, but wasn't built blind to any. Growth counted, self-limited or not, at any temperature that the paper tried, unless one foreign solid stayed favoured. The figures are rev-vdW-DF2's. Its new cases are too few for a pass. Of 6 processes that grew the metal, it grew it in 3, but all of those are just old cases with one more dose. In 6 that grew an oxide or a nitride, it grew no metal, but nothing else either. For 7 precursors, its temperatures of decomposition were a mean 219 K from the published ones (42% of the absolute temperature; +162 K with its sign), or 120 K (23%; +40 K) if their carbon can become graphite, against 85 K for guessing their median. Many of the published ones are only upper bounds, and one is disputed. On the old cases, which are no test of the changes, it grew the metal in 19 of the 24 that did (RPBE in 4, and rev-vdW-DF2 in 2 if every adsorbate crowds every other), and wrongly in 3 of the 11 that didn't. It was off by 78 K (16%; +58 K) in 18 lowest reported temperatures of growth, against 47 K for guessing, and by 267 K (50%; +255 K) in 8 of decomposition, or 126 K (24%; +37 K) with graphite, against 86 K. Temperatures outside 50 to 650 °C count as those ends, and without graphite 9 of the 15 precursors didn't decompose below 650 °C. Most of the processes that grew the metal burn the ligands of Ru, Rh or Ir, and none confirms the model's growth from a chloride, or of a silicide or an aluminide. The model also missed our pass mark on published processes for Co, Cu, Ni, Pt, W and four nitrides, with no silicide or aluminide among them. They were listed beforehand, but the model was then changed after runs on closely related cycles, and a few weren't calculated. In rev-vdW-DF2 it grew the metal in 13 of 15 that did (7 if every adsorbate crowds every other, and 4 in RPBE), though two of those were only a Cu precursor's own decomposition. The count stayed at 13 until more of nitrogen's steps were added, which made it 14, but that came after these results had been seen, so the gain is no test. It grew the metal in just 2 of 12 more that had been set aside as poorer tests. It grew a conducting nitride in 2 of 10 that did, and only from 450 °C. Of 28 that gave an oxide, another nitride or nothing, it wrongly grew the conductor in 11 (4 with that crowding), and nothing in 14. With O₂ or O₃ as the only co-reactant, all 12 processes of Co, Cu, Ni and W really gave oxides, but it gave the metal in 7. It was off by a mean 122 K (23% of the absolute temperature; +89 K with its sign) in 11 lowest reported temperatures of growth, most of all on the nitrides, against 79 K for guessing their median. In 11 temperatures of decomposition, many only bounds and none on Cu or Ni, it was off by 264 K (51%; +264 K), or 135 K (26%; +84 K) with graphite, against 66 K. Those figures count as 650 °C the 2 that didn't grow below that, and the 7 that didn't decompose (1 with graphite)."], "members": [{"member": "C49-TiSi₂(021)", "note": "No temperature can be given in RPBE. With shared crowding, none. The precursor's carbon has no sink in the model's main runs, so any that stays shuts the face, and limits the growth by assumption. A lack of deposition by the precursor alone, or a window's upper end, is therefore no sign that it's stable. In the other limit, if its carbon can also become graphite with no barrier, which may be too easy, the precursor alone first goes on depositing at 575 °C in rev-vdW-DF2. Only bare C atoms and chains become graphite, so any other fragments can jam the face, and delay that by over 100 K.", "rev-vdW-DF2": 848.0, "r²SCAN+rVV10": 923.0, "optB88-vdW": 848.0}, {"member": "C54-TiSi₂(111)", "note": "No temperature can be given in RPBE. With shared crowding, none. The precursor's carbon has no sink in the model's main runs, so any that stays shuts the face, and limits the growth by assumption. A lack of deposition by the precursor alone, or a window's upper end, is therefore no sign that it's stable. In the other limit, if its carbon can also become graphite with no barrier, which may be too easy, the precursor alone first goes on depositing at 575 °C in rev-vdW-DF2. Only bare C atoms and chains become graphite, so any other fragments can jam the face, and delay that by over 100 K.", "rev-vdW-DF2": 848.0, "r²SCAN+rVV10": 773.0, "optB88-vdW": 723.0}, {"member": "C54-TiSi₂(131)", "note": "No temperature can be given in RPBE. As the precursor lands, a ligand already lets go of much of its hold on the metal, so its binding includes that, and its first barriers aren't those of the whole molecule. Whether a search finds such a form is partly chance, and can make similar precursors' binding differ by over 2 eV. The precursor's carbon has no sink in the model's main runs, so any that stays shuts the face, and limits the growth by assumption. A lack of deposition by the precursor alone, or a window's upper end, is therefore no sign that it's stable. In the other limit, if its carbon can also become graphite with no barrier, which may be too easy, the precursor alone first goes on depositing at 400 °C in rev-vdW-DF2. Only bare C atoms and chains become graphite, so any other fragments can jam the face, and delay that by over 100 K. Near or below the simulated amounts of N*, DFT's layers rebuild the face or react, so their saturation is unsure, and a real face may go on reacting.", "rev-vdW-DF2": 673.0, "r²SCAN+rVV10": 898.0, "optB88-vdW": 648.0}, {"member": "TiSi(210)", "note": "No temperature can be given in RPBE. With shared crowding, 648 K. The precursor's carbon has no sink in the model's main runs, so any that stays shuts the face, and limits the growth by assumption. A lack of deposition by the precursor alone, or a window's upper end, is therefore no sign that it's stable. In the other limit, if its carbon can also become graphite with no barrier, which may be too easy, the precursor alone first goes on depositing at 400 °C in rev-vdW-DF2. Only bare C atoms and chains become graphite, so any other fragments can jam the face, and delay that by over 100 K.", "rev-vdW-DF2": 673.0, "r²SCAN+rVV10": 873.0, "optB88-vdW": 548.0}], "agreement": {"margin": 25.0, "all methods": {"on_each_member's_sign": {"agree": 4, "disagree": 0}, "on_each_pair's_order": {"agree": 1, "disagree": 2, "too_close_to_tell": 3}}, "r²SCAN+rVV10 against rev-vdW-DF2": {"on_each_member's_sign": {"agree": 4, "disagree": 0}, "on_each_pair's_order": {"agree": 1, "disagree": 2, "too_close_to_tell": 3}, "mean_difference": 106.0, "mean_absolute_difference_as_percent_of_the_mean_size": 18.9, "mean_absolute_difference_in_changes_between_members_as_percent_of_their_mean_size": 146.4}, "optB88-vdW against rev-vdW-DF2": {"on_each_member's_sign": {"agree": 4, "disagree": 0}, "on_each_pair's_order": {"agree": 4, "disagree": 0, "too_close_to_tell": 2}, "mean_difference": -68.8, "mean_absolute_difference_as_percent_of_the_mean_size": 9.0, "mean_absolute_difference_in_changes_between_members_as_percent_of_their_mean_size": 67.9}}}, {"quantity": "the width of the film's window of self-limited growth up to 400 °C, in K (25 for each temperature in it)", "methods_and_checks": ["Our own mean-field simulations of thermal ALD on one face of the film, every 25 °C from 50 to 650 °C, with rate constants from plane-wave DFT: rev-vdW-DF2's structures and vibrations, and each functional's single points. Doses are 10 Pa of the precursor for 2 s and 100 Pa of each co-reactant for 10 s. optB88-vdW is close kin to rev-vdW-DF2, and RPBE has no dispersion, which can give a molecule a false barrier to landing. The model has only the film's own surface and buries free carbon only where a quantity says so, so it can miss the decomposition that ends a real window. It assumes that by-products never return, so that an uphill cycle can run, that a dose of Si or B limits itself, and that just one layer of a compound film can react in a cycle, and mixes freely. It also assumes that H and a co-reactant's own species don't crowd the precursor's, though in DFT's layers they do. Many windows rest on that, so a note gives rev-vdW-DF2's value with shared crowding where it differs. Each cycle has its own list of steps, whose choice can change a carbon-bearing precursor's growth hundreds of times, and decide whether there is any. A full layer can jam, since a step's products need their whole size in it, which can give a false lack of growth. Growth can be very sensitive to those sizes: making one residue 7% smaller cut one cycle's a hundredfold, and giving fragments that differ only in H their own sizes, in place of one, moved some onsets by over 200 K, in several functionals alike. Growth counts as the film's where it's near its composition, the precursor doesn't go on depositing with its residues, and no one foreign solid stays favoured, with over one atom a nm² of its foreign elements on the face, through all the doses (in unlimited growth, the precursor's) of the last cycle, or of most of the last ones where they swing. One usually is after some dose, so a real film may be impure. Growth doesn't count as self-limited where a longer dose of the precursor, or of a co-reactant with Al or Zn, was found to raise the deposit steeply, to several layers. All four functionals put every checked deposition from a halide, a carbonyl or RuO4 too far uphill, by about half of its enthalpy's mean size, so a lack of growth, or etching, may be false even where they agree. This model missed our pass mark against published processes (70% of each outcome right, and temperatures within 50 K, better than guessing their median and 75% in order). So did an earlier version, whose cases guided its changes. It ran at its own doses, on flat faces, and is fitted to no case, but wasn't built blind to any. Growth counted, self-limited or not, at any temperature that the paper tried, unless one foreign solid stayed favoured. The figures are rev-vdW-DF2's. Its new cases are too few for a pass. Of 6 processes that grew the metal, it grew it in 3, but all of those are just old cases with one more dose. In 6 that grew an oxide or a nitride, it grew no metal, but nothing else either. For 7 precursors, its temperatures of decomposition were a mean 219 K from the published ones (42% of the absolute temperature; +162 K with its sign), or 120 K (23%; +40 K) if their carbon can become graphite, against 85 K for guessing their median. Many of the published ones are only upper bounds, and one is disputed. On the old cases, which are no test of the changes, it grew the metal in 19 of the 24 that did (RPBE in 4, and rev-vdW-DF2 in 2 if every adsorbate crowds every other), and wrongly in 3 of the 11 that didn't. It was off by 78 K (16%; +58 K) in 18 lowest reported temperatures of growth, against 47 K for guessing, and by 267 K (50%; +255 K) in 8 of decomposition, or 126 K (24%; +37 K) with graphite, against 86 K. Temperatures outside 50 to 650 °C count as those ends, and without graphite 9 of the 15 precursors didn't decompose below 650 °C. Most of the processes that grew the metal burn the ligands of Ru, Rh or Ir, and none confirms the model's growth from a chloride, or of a silicide or an aluminide. The model also missed our pass mark on published processes for Co, Cu, Ni, Pt, W and four nitrides, with no silicide or aluminide among them. They were listed beforehand, but the model was then changed after runs on closely related cycles, and a few weren't calculated. In rev-vdW-DF2 it grew the metal in 13 of 15 that did (7 if every adsorbate crowds every other, and 4 in RPBE), though two of those were only a Cu precursor's own decomposition. The count stayed at 13 until more of nitrogen's steps were added, which made it 14, but that came after these results had been seen, so the gain is no test. It grew the metal in just 2 of 12 more that had been set aside as poorer tests. It grew a conducting nitride in 2 of 10 that did, and only from 450 °C. Of 28 that gave an oxide, another nitride or nothing, it wrongly grew the conductor in 11 (4 with that crowding), and nothing in 14. With O₂ or O₃ as the only co-reactant, all 12 processes of Co, Cu, Ni and W really gave oxides, but it gave the metal in 7. It was off by a mean 122 K (23% of the absolute temperature; +89 K with its sign) in 11 lowest reported temperatures of growth, most of all on the nitrides, against 79 K for guessing their median. In 11 temperatures of decomposition, many only bounds and none on Cu or Ni, it was off by 264 K (51%; +264 K), or 135 K (26%; +84 K) with graphite, against 66 K. Those figures count as 650 °C the 2 that didn't grow below that, and the 7 that didn't decompose (1 with graphite)."], "members": [{"member": "C49-TiSi₂(021)", "note": "The precursor's carbon has no sink in the model's main runs, so any that stays shuts the face, and limits the growth by assumption. A lack of deposition by the precursor alone, or a window's upper end, is therefore no sign that it's stable. In the other limit, if its carbon can also become graphite with no barrier, which may be too easy, the precursor alone first goes on depositing at 575 °C in rev-vdW-DF2. Only bare C atoms and chains become graphite, so any other fragments can jam the face, and delay that by over 100 K.", "rev-vdW-DF2": 0.0, "r²SCAN+rVV10": 0.0, "optB88-vdW": 0.0, "RPBE": 0.0}, {"member": "C54-TiSi₂(111)", "note": "The precursor's carbon has no sink in the model's main runs, so any that stays shuts the face, and limits the growth by assumption. A lack of deposition by the precursor alone, or a window's upper end, is therefore no sign that it's stable. In the other limit, if its carbon can also become graphite with no barrier, which may be too easy, the precursor alone first goes on depositing at 575 °C in rev-vdW-DF2. Only bare C atoms and chains become graphite, so any other fragments can jam the face, and delay that by over 100 K. Near or below the simulated amounts of Si*, DFT's layers rebuild the face or react, so their saturation is unsure, and a real face may go on reacting.", "rev-vdW-DF2": 0.0, "r²SCAN+rVV10": 0.0, "optB88-vdW": 0.0, "RPBE": 0.0}, {"member": "C54-TiSi₂(131)", "note": "As the precursor lands, a ligand already lets go of much of its hold on the metal, so its binding includes that, and its first barriers aren't those of the whole molecule. Whether a search finds such a form is partly chance, and can make similar precursors' binding differ by over 2 eV. The precursor's carbon has no sink in the model's main runs, so any that stays shuts the face, and limits the growth by assumption. A lack of deposition by the precursor alone, or a window's upper end, is therefore no sign that it's stable. In the other limit, if its carbon can also become graphite with no barrier, which may be too easy, the precursor alone first goes on depositing at 400 °C in rev-vdW-DF2. Only bare C atoms and chains become graphite, so any other fragments can jam the face, and delay that by over 100 K. Near or below the simulated amounts of N*, DFT's layers rebuild the face or react, so their saturation is unsure, and a real face may go on reacting.", "rev-vdW-DF2": 0.0, "r²SCAN+rVV10": 0.0, "optB88-vdW": 0.0, "RPBE": 0.0}, {"member": "TiSi(210)", "note": "The precursor's carbon has no sink in the model's main runs, so any that stays shuts the face, and limits the growth by assumption. A lack of deposition by the precursor alone, or a window's upper end, is therefore no sign that it's stable. In the other limit, if its carbon can also become graphite with no barrier, which may be too easy, the precursor alone first goes on depositing at 400 °C in rev-vdW-DF2. Only bare C atoms and chains become graphite, so any other fragments can jam the face, and delay that by over 100 K. At 350 to 375 °C in optB88-vdW the cycles don't settle, but swing, and their mean is given. Such swings need the model's uniform layer, and may not be real. In rev-vdW-DF2 at 375 °C a dose converts or removes nearly all of the main solid in the one layer within reach, so with a deeper reach it might go on.", "rev-vdW-DF2": 0.0, "r²SCAN+rVV10": 0.0, "optB88-vdW": 0.0, "RPBE": 0.0}], "agreement": {"margin": 25.0, "all methods but RPBE": {"on_each_member's_sign": {"agree": 0, "disagree": 0, "too_close_to_tell": 4}, "on_each_pair's_order": {"agree": 0, "disagree": 0, "too_close_to_tell": 6}}, "all methods": {"on_each_member's_sign": {"agree": 0, "disagree": 0, "too_close_to_tell": 4}, "on_each_pair's_order": {"agree": 0, "disagree": 0, "too_close_to_tell": 6}}, "r²SCAN+rVV10 against rev-vdW-DF2": {"on_each_member's_sign": {"agree": 0, "disagree": 0, "too_close_to_tell": 4}, "on_each_pair's_order": {"agree": 0, "disagree": 0, "too_close_to_tell": 6}, "mean_difference": 0.0, "mean_absolute_difference_as_percent_of_the_mean_size": null, "mean_absolute_difference_in_changes_between_members_as_percent_of_their_mean_size": null}, "optB88-vdW against rev-vdW-DF2": {"on_each_member's_sign": {"agree": 0, "disagree": 0, "too_close_to_tell": 4}, "on_each_pair's_order": {"agree": 0, "disagree": 0, "too_close_to_tell": 6}, "mean_difference": 0.0, "mean_absolute_difference_as_percent_of_the_mean_size": null, "mean_absolute_difference_in_changes_between_members_as_percent_of_their_mean_size": null}, "RPBE against rev-vdW-DF2": {"on_each_member's_sign": {"agree": 0, "disagree": 0, "too_close_to_tell": 4}, "on_each_pair's_order": {"agree": 0, "disagree": 0, "too_close_to_tell": 6}, "mean_difference": 0.0, "mean_absolute_difference_as_percent_of_the_mean_size": null, "mean_absolute_difference_in_changes_between_members_as_percent_of_their_mean_size": null}}}]}